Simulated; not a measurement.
{"material": "Cmc2₁ Si₂N₂O(110) on P2₁/c Bi₂O₃(010)", "family": "junctions of semiconductors and insulators", "design": {"substrate": "Bi2O3", "film": "Si2N2O", "fit": 1}, "method": "One abrupt interface between two stoichiometric slabs in vacuum, at 0 K, with the film strained to the substrate. Indices are on the axes of each space group's standard setting. Each crystal was relaxed beforehand in r²SCAN+rVV10 in VASP. The learned potential PET-MAD ranked its faces and endings, and with D3 chose the arrangement, and but for magnetic metals and some other magnets set the film's thinning and inner displacements and each slab's far face, which DFT holds as they are. r²SCAN+rVV10 in our DFT code (PAW, 480 eV, dipole correction) relaxed up to 6 Å on each side of the interface, and the same atoms of each slab alone, for up to three pairs of endings. The values are those of the pair with the highest work of separation less the cost of its two cuts, which is the potential's less what the bare slabs gain in DFT. Band edges are those of the unstrained bulk crystals in HSE06, plus any spin–orbit shift, lined up by the atoms' potentials in each slab's middle, and followed to the interface along any field there. The spin–orbit shifts of Bi₂O₃ are HSE06's own, on that build. They're how far the whole zone's edges move, against the mean potential, when the coupling is turned on.", "check_against_measurements": {"summary": "The valence offsets were compared with published measurements on 103 pairs, whatever face was measured, and the conduction offsets on 40, many of them derived from measured gaps. They were 0.91 and 0.93 eV off (root mean square). Half of the valence offsets were within 0.38 eV, but 19 missed by over 1 eV, and the worst by 3.9 eV. Sorted afterwards, those with a face that is said to be made neutral by a partly filled plane, or with a warning of a field, did no better than predicting no change, and those with a gap of over 6 eV were about 1.2 eV off. The work and the dipole are unchecked. About a fifth of the library was added after this comparison: most of its magnets, ordered alloys and semimetals, every crystal of over 24 atoms, and those with Pr, Nd or a noble gas.", "properties": {"valence offset": {"bar": "missed, with a mean error in a change of 0.92 eV, against a bar of 0.35 and 1.76 for predicting no change", "least_change_taken_as_resolved": "0.95 eV"}, "conduction offset": {"bar": "missed, with a mean error in a change of 0.70 eV, against a bar of 0.35 and 1.42 for predicting no change", "least_change_taken_as_resolved": "0.95 eV"}}}, "warnings": ["Nothing tests how far the two crystals would react in time, or whether this interface could be grown. Other faces, endings or oxygen contents can give very different values."], "caution": "Some of these results are doubtful; see the notes after them.", "substrate": {"formula": "Bi2O3", "space_group": "P2_1/c", "lattice_lengths_A": [5.869, 8.058, 7.445], "face": "(010)", "cells_in_the_ending": 1, "outer_planes_before_relaxing": "BiO, BiO₂ at 1.3 Å, BiO₂ at 2.0 Å", "on_the_relaxed_bare_face": "each element's outermost atom lies at a depth of 0.0 Å for O and 0.1 Å for Bi", "hse06_gap_eV": 2.94, "r2scan_rvv10_gap_without_spin_orbit_coupling_eV": 2.6, "spin_orbit_coupling_included": true, "bare_ionisation_energy_eV": 5.73, "bare_electron_affinity_eV": 2.79}, "film": {"formula": "Si2N2O", "space_group": "Cmc2_1", "lattice_lengths_A": [8.874, 5.489, 4.849], "face": "(110)", "cells_in_the_ending": 1, "outer_planes_before_relaxing": "SiN, O at 0.6 Å, N at 1.2 Å, Si₂ at 1.6 Å", "on_the_relaxed_bare_face": "each element's outermost atom lies at a depth of 0.0 Å for N, 0.4 Å for Si and 0.6 Å for O", "note": "The lattice lengths are the unstrained crystal's, and the bare levels the strained film's.", "hse06_gap_eV": 6.65, "r2scan_rvv10_gap_without_spin_orbit_coupling_eV": 5.54, "spin_orbit_coupling_included": false, "bare_ionisation_energy_eV": 7.98, "bare_electron_affinity_eV": 1.33}, "fit": "3 cells of Si₂N₂O(110) on 2 of Bi₂O₃(010), with [1-12] along [001], in 80.6 Å² and 220 atoms; the film is strained by +4.5% and +1.6% in the plane and −2.0% along its normal", "values": {"valence_offset_eV": -0.99, "conduction_offset_eV": 2.72, "work_of_separation_J_per_m2": 1.57, "shortest_distance_across_A": 1.62, "interface_dipole_eV": 1.26, "alignment": "straddling (type I), with the lower conduction edge in Bi₂O₃ and the higher valence edge in Bi₂O₃"}, "standard_errors": {}, "definitions": {"valence_offset_eV": "The film's valence edge less the substrate's.", "conduction_offset_eV": "The film's conduction edge less the substrate's.", "work_of_separation_J_per_m2": "The energy to part the interface into two relaxed slabs, with the film still strained.", "shortest_distance_across_A": "The shortest distance between an atom of the substrate and one of the film.", "interface_dipole_eV": "How far joining raises the film's levels against the substrate's, from where a common vacuum level puts them."}, "search": ["the learned potential PET-MAD, with D3's dispersion, relaxed 32 placings, and has a work of separation of 1.58 J/m² for this one", "Bi₂O₃ ends, before relaxing and in one cell of its face, in BiO, BiO₂ at 1.3 Å, BiO₂ at 2.0 Å", "Si₂N₂O ends, before relaxing and in one cell of its face, in SiN, O at 0.6 Å, N at 1.2 Å, Si₂ at 1.6 Å"], "other_endings": [], "bonding": "shortest distance across 1.62 Å (Si–O, the film's atom first); contacts within 1.17 times their covalent radii and 0.7 Å of both atoms' shortest: Si–O 2.5 per nm² at 1.62–1.63 Å, N–Bi 2.5 per nm² at 2.36–2.40 Å", "structure": {"cell_A": [[2.871, 6.869, 0.0], [-8.868, 6.869, 0.0], [0.0, 0.0, 51.2]], "symbols": "O Bi O Bi O O Bi O Bi O O Bi O Bi O O Bi O Bi O O Bi O Bi O O Bi O Bi O O Bi O Bi O O Bi O Bi O O Bi O Bi O O Bi O Bi O O Bi O Bi O O Bi O Bi O O Bi O Bi O O Bi O Bi O O Bi O Bi O O Bi O Bi O O Bi O Bi O O Bi O Bi O O Bi O Bi O O Bi O Bi O N Si O N Si Si N O Si N N Si O N Si Si N O Si N N Si O N Si Si N O Si N N Si O N Si Si N O Si N N Si O N Si Si N O Si N N Si O N Si Si N O Si N N Si O N Si Si N O Si N N Si O N Si Si N O Si N N Si O N Si Si N O Si N N Si O N Si Si N O Si N N Si O N Si Si N O Si N N Si O N Si Si N O Si N", "substrate_atoms": 100, "positions_from_the_learned_potential_A": [[0.53, 4.81, 6.86], [2.36, 5.8, 6.92], [-2.49, 4.24, 7.92], [0.43, 8.69, 8.05], [-1.5, 6.9, 8.2], [1.58, 6.76, 8.67], [-0.53, 4.85, 8.69], [-0.56, 2.51, 8.81], [-2.48, 7.73, 9.87], [-0.49, 8.89, 9.93], [-2.01, 5.47, 10.88], [-3.91, 4.39, 10.97], [0.96, 6.01, 12.08], [0.82, 8.4, 12.09], [0.05, 3.36, 12.2], [-3.05, 3.51, 12.72], [-0.94, 5.33, 12.83], [-1.09, 7.73, 12.85], [0.92, 2.51, 13.97], [-1.03, 1.42, 14.08], [0.41, 4.86, 14.87], [2.35, 5.94, 14.98], [-2.52, 4.29, 16.11], [-2.38, 1.9, 16.12], [-1.61, 6.95, 16.23], [1.49, 6.79, 16.75], [-0.62, 4.97, 16.86], [-0.47, 2.58, 16.88], [-2.48, 7.8, 18.0], [-0.53, 8.88, 18.11], [-1.97, 5.45, 18.9], [-3.91, 4.36, 19.01], [0.96, 6.01, 20.13], [0.82, 8.4, 20.15], [0.05, 3.36, 20.26], [-3.05, 3.51, 20.78], [-0.95, 5.31, 20.86], [-1.1, 7.72, 20.89], [0.99, 2.47, 22.01], [-1.04, 1.51, 22.18], [0.49, 4.77, 23.14], [2.39, 6.0, 22.98], [-2.35, 4.41, 24.03], [-2.46, 2.24, 24.1], [-1.79, 7.22, 24.01], [1.37, 6.88, 24.67], [-0.43, 5.01, 25.01], [-0.61, 2.61, 25.17], [-2.78, 7.72, 25.79], [-0.62, 9.0, 26.11], [-5.34, 4.81, 6.86], [-3.51, 5.8, 6.92], [-5.48, 11.11, 7.92], [-5.44, 8.69, 8.05], [-7.37, 6.9, 8.2], [-4.29, 6.76, 8.67], [-3.53, 11.72, 8.69], [-3.56, 9.38, 8.81], [-8.35, 7.73, 9.87], [-6.36, 8.89, 9.93], [-5.0, 12.34, 10.88], [-6.91, 11.26, 10.97], [-4.91, 6.01, 12.08], [-5.05, 8.4, 12.09], [-2.95, 10.22, 12.2], [-6.05, 10.38, 12.72], [-6.81, 5.33, 12.83], [-6.96, 7.73, 12.85], [-2.08, 9.38, 13.97], [-4.03, 8.29, 14.08], [-5.46, 4.86, 14.87], [-3.52, 5.94, 14.98], [-5.52, 11.16, 16.11], [-5.38, 8.77, 16.12], [-7.48, 6.95, 16.23], [-4.38, 6.79, 16.75], [-3.62, 11.84, 16.86], [-3.47, 9.44, 16.88], [-8.35, 7.8, 18.0], [-6.4, 8.88, 18.11], [-4.97, 12.32, 18.9], [-6.91, 11.23, 19.01], [-4.91, 6.01, 20.13], [-5.05, 8.4, 20.15], [-2.95, 10.22, 20.26], [-6.05, 10.38, 20.78], [-6.81, 5.31, 20.87], [-6.99, 7.72, 20.85], [-2.15, 9.31, 22.02], [-4.04, 8.26, 22.1], [-5.47, 4.88, 22.96], [-3.51, 6.09, 22.93], [-5.33, 11.19, 23.93], [-5.79, 9.47, 25.1], [-7.63, 6.94, 24.22], [-4.5, 6.79, 24.71], [-6.34, 5.25, 24.82], [-3.67, 9.55, 25.27], [-0.07, 0.73, 26.06], [1.69, 4.35, 26.03], [-6.0, 12.16, 44.34], [2.61, 6.81, 43.9], [-8.0, 7.95, 43.81], [1.11, 7.23, 43.27], [-2.21, 2.04, 42.99], [-6.75, 8.18, 42.73], [0.98, 4.41, 42.41], [-5.21, 11.82, 41.81], [0.27, 3.2, 41.36], [-7.52, 8.7, 41.27], [-6.81, 6.29, 39.83], [-7.11, 8.0, 39.75], [1.06, 6.55, 39.21], [0.37, 1.38, 38.71], [-0.06, 3.05, 38.38], [2.25, 6.92, 38.16], [-5.7, 12.33, 37.82], [-5.89, 6.05, 37.34], [-2.43, 1.96, 36.79], [1.49, 7.45, 36.7], [-6.66, 11.89, 35.26], [1.92, 6.74, 35.18], [-8.51, 7.57, 34.64], [0.55, 6.98, 34.13], [0.11, 8.65, 33.81], [-7.31, 7.94, 33.58], [-6.4, 6.48, 33.24], [-5.71, 11.65, 32.77], [-0.26, 2.99, 32.21], [-8.07, 8.48, 32.12], [-7.4, 6.06, 30.69], [-7.68, 7.79, 30.58], [0.48, 6.29, 30.03], [-0.19, 1.15, 29.55], [-0.65, 2.82, 29.22], [1.64, 6.7, 28.96], [-6.29, 12.12, 28.59], [-6.56, 5.97, 28.19], [-0.12, 8.58, 27.59], [0.97, 7.3, 27.52], [-2.01, 3.0, 44.34], [-2.26, 4.52, 43.9], [-1.13, 5.66, 43.81], [-3.76, 4.94, 43.27], [-4.21, 6.62, 42.99], [0.11, 5.89, 42.73], [-1.02, 8.99, 42.41], [-1.21, 2.66, 41.81], [-1.73, 7.78, 41.36], [-0.66, 6.41, 41.27], [0.05, 4.0, 39.83], [-0.24, 5.71, 39.75], [-3.81, 4.26, 39.21], [-1.63, 5.96, 38.71], [-2.06, 7.63, 38.38], [-2.62, 4.63, 38.16], [-1.7, 3.17, 37.82], [0.98, 3.76, 37.34], [-4.43, 6.54, 36.79], [-3.38, 5.16, 36.7], [-2.66, 2.73, 35.26], [-2.95, 4.45, 35.18], [-1.64, 5.28, 34.64], [-4.32, 4.69, 34.13], [-4.76, 6.36, 33.81], [-0.44, 5.65, 33.58], [0.47, 4.2, 33.24], [-1.72, 2.49, 32.77], [-2.26, 7.57, 32.23], [-1.2, 6.19, 32.13], [-0.53, 3.75, 30.69], [-0.81, 5.47, 30.6], [-4.34, 3.98, 30.06], [-2.2, 5.72, 29.58], [-2.6, 7.39, 29.29], [-3.18, 4.39, 28.93], [-2.25, 2.97, 28.58], [0.39, 3.55, 28.19], [-4.96, 6.13, 28.14], [-4.0, 4.98, 27.58], [-4.01, 7.58, 44.34], [-4.26, 9.1, 43.9], [-3.13, 10.24, 43.81], [-5.76, 9.52, 43.27], [-6.21, 11.2, 42.99], [-1.88, 10.47, 42.73], [-5.89, 6.7, 42.41], [-3.21, 7.24, 41.81], [-6.6, 5.49, 41.36], [-2.66, 10.99, 41.27], [-1.94, 8.58, 39.83], [-2.24, 10.29, 39.75], [-5.81, 8.84, 39.21], [-3.62, 10.54, 38.71], [-4.06, 12.21, 38.38], [-4.61, 9.21, 38.16], [-3.7, 7.75, 37.82], [-1.02, 8.34, 37.34], [-6.43, 11.12, 36.79], [-5.38, 9.74, 36.7], [-4.66, 7.31, 35.26], [-4.95, 9.03, 35.18], [-3.64, 9.86, 34.64], [-6.32, 9.27, 34.13], [-6.76, 10.94, 33.81], [-2.44, 10.23, 33.58], [-1.53, 8.77, 33.24], [-3.71, 7.07, 32.77], [-4.26, 12.15, 32.22], [-3.2, 10.78, 32.12], [-2.55, 8.35, 30.72], [-2.8, 10.07, 30.59], [-6.37, 8.59, 30.01], [-4.19, 10.34, 29.54], [-4.71, 11.98, 29.25], [-5.21, 9.03, 28.93], [-4.26, 7.56, 28.68], [-1.55, 8.13, 28.29], [-7.0, 10.84, 27.59], [-5.92, 9.53, 27.5]], "relaxed_positions_A": [[0.53, 4.81, 6.86], [2.36, 5.8, 6.92], [-2.49, 4.24, 7.92], [0.43, 8.69, 8.05], [-1.5, 6.9, 8.2], [1.58, 6.76, 8.67], [-0.53, 4.85, 8.69], [-0.56, 2.51, 8.81], [-2.48, 7.73, 9.87], [-0.49, 8.89, 9.93], [-2.01, 5.47, 10.88], [-3.91, 4.39, 10.97], [0.96, 6.01, 12.08], [0.82, 8.4, 12.09], [0.05, 3.36, 12.2], [-3.05, 3.51, 12.72], [-0.94, 5.33, 12.83], [-1.09, 7.73, 12.85], [0.92, 2.51, 13.97], [-1.03, 1.42, 14.08], [0.41, 4.86, 14.87], [2.35, 5.94, 14.98], [-2.52, 4.29, 16.11], [-2.38, 1.9, 16.12], [-1.61, 6.95, 16.23], [1.49, 6.79, 16.75], [-0.62, 4.97, 16.86], [-0.47, 2.58, 16.88], [-2.48, 7.8, 18.0], [-0.53, 8.88, 18.11], [-1.97, 5.45, 18.9], [-3.91, 4.36, 19.01], [0.96, 6.01, 20.13], [0.82, 8.4, 20.15], [0.05, 3.36, 20.26], [-3.05, 3.51, 20.78], [-0.95, 5.3, 20.86], [-1.1, 7.73, 20.88], [0.99, 2.47, 22.01], [-1.04, 1.52, 22.17], [0.51, 4.77, 23.15], [2.38, 6.01, 22.97], [-2.33, 4.44, 24.02], [-2.45, 2.26, 24.07], [-1.82, 7.29, 23.94], [1.36, 6.9, 24.66], [-0.39, 5.0, 25.03], [-0.61, 2.62, 25.15], [-2.75, 7.75, 25.75], [-0.6, 8.99, 26.08], [-5.34, 4.81, 6.86], [-3.51, 5.8, 6.92], [-5.48, 11.11, 7.92], [-5.44, 8.69, 8.05], [-7.37, 6.9, 8.2], [-4.29, 6.76, 8.67], [-3.53, 11.72, 8.69], [-3.56, 9.38, 8.81], [-8.35, 7.73, 9.87], [-6.36, 8.89, 9.93], [-5.0, 12.34, 10.88], [-6.91, 11.26, 10.97], [-4.91, 6.01, 12.08], [-5.05, 8.4, 12.09], [-2.95, 10.22, 12.2], [-6.05, 10.38, 12.72], [-6.81, 5.33, 12.83], [-6.96, 7.73, 12.85], [-2.08, 9.38, 13.97], [-4.03, 8.29, 14.08], [-5.46, 4.86, 14.87], [-3.52, 5.94, 14.98], [-5.52, 11.16, 16.11], [-5.38, 8.77, 16.12], [-7.48, 6.95, 16.23], [-4.38, 6.79, 16.75], [-3.62, 11.84, 16.86], [-3.47, 9.44, 16.88], [-8.35, 7.8, 18.0], [-6.4, 8.88, 18.11], [-4.97, 12.32, 18.9], [-6.91, 11.23, 19.01], [-4.91, 6.01, 20.13], [-5.05, 8.4, 20.15], [-2.95, 10.22, 20.26], [-6.05, 10.38, 20.78], [-6.81, 5.3, 20.87], [-6.99, 7.73, 20.84], [-2.16, 9.3, 22.04], [-4.06, 8.27, 22.1], [-5.47, 4.87, 22.98], [-3.53, 6.09, 22.93], [-5.34, 11.2, 23.93], [-5.77, 9.44, 25.07], [-7.65, 6.94, 24.2], [-4.52, 6.82, 24.71], [-6.36, 5.25, 24.82], [-3.65, 9.58, 25.23], [-0.08, 0.74, 26.05], [1.68, 4.35, 26.0], [-6.0, 12.15, 44.32], [2.62, 6.8, 43.88], [-7.99, 7.94, 43.79], [1.11, 7.22, 43.25], [-2.21, 2.03, 42.97], [-6.75, 8.17, 42.71], [0.99, 4.4, 42.4], [-5.2, 11.8, 41.79], [0.27, 3.19, 41.34], [-7.52, 8.69, 41.26], [-6.81, 6.28, 39.81], [-7.11, 7.99, 39.73], [1.06, 6.54, 39.19], [0.38, 1.37, 38.69], [-0.06, 3.04, 38.36], [2.26, 6.9, 38.14], [-5.7, 12.32, 37.8], [-5.89, 6.04, 37.32], [-2.43, 1.95, 36.77], [1.5, 7.44, 36.68], [-6.65, 11.88, 35.24], [1.93, 6.73, 35.16], [-8.5, 7.56, 34.62], [0.55, 6.97, 34.11], [0.11, 8.64, 33.79], [-7.31, 7.93, 33.56], [-6.4, 6.47, 33.22], [-5.71, 11.64, 32.75], [-0.26, 2.97, 32.19], [-8.06, 8.47, 32.1], [-7.39, 6.04, 30.66], [-7.67, 7.78, 30.56], [0.5, 6.27, 30.02], [-0.18, 1.14, 29.52], [-0.64, 2.81, 29.2], [1.65, 6.69, 28.94], [-6.28, 12.11, 28.56], [-6.55, 5.96, 28.16], [-0.11, 8.58, 27.57], [0.97, 7.28, 27.51], [-2.0, 2.99, 44.32], [-2.25, 4.51, 43.88], [-1.12, 5.65, 43.79], [-3.76, 4.93, 43.25], [-4.21, 6.61, 42.97], [0.12, 5.88, 42.71], [-1.01, 8.98, 42.4], [-1.21, 2.65, 41.79], [-1.73, 7.77, 41.34], [-0.65, 6.4, 41.26], [0.06, 3.99, 39.81], [-0.24, 5.7, 39.73], [-3.81, 4.25, 39.19], [-1.62, 5.95, 38.69], [-2.06, 7.62, 38.36], [-2.61, 4.62, 38.14], [-1.7, 3.16, 37.8], [0.98, 3.75, 37.32], [-4.43, 6.53, 36.77], [-3.37, 5.15, 36.68], [-2.66, 2.72, 35.24], [-2.94, 4.44, 35.16], [-1.64, 5.27, 34.62], [-4.32, 4.68, 34.11], [-4.76, 6.35, 33.79], [-0.44, 5.64, 33.56], [0.47, 4.18, 33.22], [-1.71, 2.48, 32.75], [-2.26, 7.55, 32.21], [-1.2, 6.18, 32.11], [-0.53, 3.74, 30.67], [-0.8, 5.46, 30.58], [-4.33, 3.97, 30.05], [-2.19, 5.72, 29.55], [-2.59, 7.38, 29.27], [-3.18, 4.38, 28.91], [-2.24, 2.96, 28.56], [0.39, 3.54, 28.16], [-4.96, 6.12, 28.09], [-4.0, 4.95, 27.56], [-4.0, 7.57, 44.32], [-4.25, 9.09, 43.88], [-3.12, 10.23, 43.79], [-5.76, 9.51, 43.25], [-6.21, 11.19, 42.97], [-1.88, 10.46, 42.71], [-5.88, 6.69, 42.4], [-3.2, 7.23, 41.79], [-6.6, 5.48, 41.34], [-2.65, 10.98, 41.26], [-1.94, 8.57, 39.81], [-2.24, 10.28, 39.73], [-5.81, 8.83, 39.19], [-3.62, 10.53, 38.69], [-4.06, 12.2, 38.36], [-4.61, 9.19, 38.14], [-3.7, 7.74, 37.8], [-1.02, 8.33, 37.32], [-6.42, 11.11, 36.77], [-5.37, 9.73, 36.68], [-4.66, 7.3, 35.24], [-4.94, 9.02, 35.16], [-3.64, 9.85, 34.62], [-6.32, 9.26, 34.11], [-6.75, 10.93, 33.79], [-2.44, 10.22, 33.56], [-1.53, 8.76, 33.22], [-3.71, 7.06, 32.75], [-4.26, 12.14, 32.2], [-3.2, 10.77, 32.1], [-2.55, 8.34, 30.7], [-2.79, 10.06, 30.57], [-6.35, 8.58, 30.0], [-4.18, 10.33, 29.51], [-4.7, 11.97, 29.22], [-5.2, 9.02, 28.9], [-4.24, 7.55, 28.64], [-1.55, 8.13, 28.27], [-7.0, 10.83, 27.57], [-5.92, 9.52, 27.47]], "largest_force_eV_per_A": 0.036}, "notes_on_the_results": {"warnings": ["The joined cell has rearranged, moving an atom of O in Bi₂O₃ by 2.5 Å, and another search could end elsewhere.", "The comparison with measurements had no search of the whole zone, and took every spin–orbit shift from r²SCAN, so it doesn't test how the edges of Bi₂O₃ are found here."]}, "run_times": ["structure search with the learned potential PET-MAD and D3 (220 atoms): 927 s on 16 vCPUs (AMD EPYC).", "r²SCAN+rVV10 potentials and edges of a bulk crystal in our DFT code, 2 runs (10 to 20 atoms): 8 to 12 s each on 16 vCPUs (AMD EPYC).", "HSE06 band edges of a bulk crystal in our DFT code (20 atoms): 19 s on 60 vCPUs (Intel Xeon).", "HSE06 band edges of a bulk crystal in our DFT code (10 atoms): 7 s on 16 vCPUs (AMD EPYC).", "r²SCAN+rVV10 relaxation of a slab in our DFT code, 3 runs (100 to 220 atoms): 131 to 328 s each on 16 vCPUs (Intel Xeon).", "r²SCAN+rVV10 single point of a slab in our DFT code, 3 runs (100 to 220 atoms): 44 to 237 s each on 16 vCPUs (AMD EPYC, Intel Xeon).", "HSE06 band edges of Bi₂O₃, at listed points and over the zone, in our DFT code (20 atoms): 18 s on 16 vCPUs (AMD EPYC).", "HSE06 band edges of Bi₂O₃ over the zone, without and with spin–orbit coupling, each started from r²SCAN, in our DFT code (20 atoms): 169 s on 16 vCPUs (Intel Xeon).", "HSE06 band edges of Si₂N₂O, at listed points and over the zone, in our DFT code (10 atoms): 11 s on 16 vCPUs (AMD EPYC)."]}